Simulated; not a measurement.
{"formula": "Sc12Ni6P", "space_group": "Im-3", "property": "orbital make-up of the electronic states", "method": {"name": "r²SCAN, with Löwdin's projections of the states", "program": "our DFT code", "known_error": "In our tests on 61 crystals, our DFT code and VASP agreed within 0.05 eV on a centre and 1 point on a share nine times in ten, but another choice of orbitals often changes a share by 10 to 60% of itself, and typically moves a centre by 0.1 eV, or by 0.3 for an early metal's d and 0.7 for a metal's p."}, "notes": ["Our DFT code projects the states on free atoms' orbitals, made orthogonal by Löwdin's method, and our own script averages over energy, so counts and shares are approximate.", "A shell's centre is the mean energy of the middle 80% of its filled states, over all its element's atoms, and its marks are the means around their 10% and 90% points. Its count includes its share of the bonds, so a formally empty shell has one too.", "Energies are from the Fermi level, and states are counted down to −12 eV, or −17 for Sc 3d and P 3p. A shell may have gaps between its marks, so its centre is a mean and needn't be a level. Weight in a distant band can pull a mark far out, and the centre too.", "Densities of states are of both spins, and are converged to about 5%, except beside narrow peaks and in dips. Those at the Fermi level are averaged over about 0.1 eV, so beside a steep edge they take in its tail.", "The rest of the states lies in shells that aren't named, such as most elements' outer s, or in no orbital, as between the atoms. Most metals' empty p shells aren't projected on, so their neighbours' counts and shares take in part of that weight.", "The d shell of Sc is wide enough to take in part of the neighbours' states, so its weight in the filled states and at the Fermi level can be too high."], "structure": {"cell": {"a": 8.913}, "sites": [["Sc", "24g", 0, 0.1872, 0.2975], ["Ni", "12e", 0.1339, 0, 0.5], ["P", "2a", 0, 0, 0]], "relaxed_in": "r²SCAN", "starting_structure": "a guess, made by putting other elements into a known structure and scaling its cell"}, "values": {"filled_shells": {"Sc 3d": {"electrons_per_atom": 1.9, "centre_eV": -1.5, "lower_mark_eV": -3.4, "upper_mark_eV": -0.1}, "Ni 3d": {"electrons_per_atom": 8.9, "centre_eV": -2.22, "lower_mark_eV": -3.0, "upper_mark_eV": -1.3}, "P 3p": {"electrons_per_atom": 4.2, "centre_eV": -3.49, "lower_mark_eV": -4.4, "upper_mark_eV": -1.7}}, "states_at_the_fermi_level_per_eV_per_atom": 0.87, "mean_states_per_eV_per_atom_in_ranges_from_the_fermi_level": {"−1.5 to 0 eV": 0.8, "−0.3 to 0 eV": 1.27, "0 to 0.3 eV": 0.45, "0 to 1.5 eV": 0.98}, "shares_at_the_fermi_level_percent": {"Sc 3d": 70, "Ni 3d": 12, "P 3p": 1, "the rest": 17}, "states_at_the_fermi_level_per_eV_per_atom_of_its_element": {"Sc 3d": 0.97, "Ni 3d": 0.34, "P 3p": 0.11}}, "ground_state": {"method": "r²SCAN", "program": "our DFT code", "energy_above_hull_meV_per_atom": 70, "magnetic_order": "none"}, "notes_on_the_results": {"notes": ["Within 1.5 eV of the Fermi level the density of states, per eV and atom and averaged over about 0.1 eV, is highest (1.65) at +0.90 eV. Within 1.5 eV of the Fermi level it is lowest (0.19) at +0.35 eV."]}, "run_times": {"this_property": ["Our DFT code, r²SCAN single point with density of states (19 atoms, 6×6×6 k-mesh, 11×11×11 k-mesh for the density of states): 39 s on 16 vCPUs (Intel Xeon)."]}}